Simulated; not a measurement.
{"material": "P-6m2 NbN(10-10) on F-43m AlP(110)", "family": "metals on semiconductors and insulators", "design": {"substrate": "AlP", "film": "NbN P-6m2", "fit": 1}, "method": "One abrupt interface between two stoichiometric slabs in vacuum, at 0 K, with the film strained to the substrate. Indices are on the axes of each space group's standard setting. Each crystal was relaxed beforehand in r²SCAN+rVV10 in VASP. The learned potential PET-MAD ranked its faces and endings, and with D3 chose the arrangement, and but for magnetic metals and some other magnets set the film's thinning and inner displacements and each slab's far face, which DFT holds as they are. r²SCAN+rVV10 in our DFT code (PAW, 480 eV, dipole correction) relaxed up to 6 Å on each side of the interface, and the same atoms of each slab alone, for up to three pairs of endings. The values are those of the pair with the highest work of separation less the cost of its two cuts, which is the potential's less what the bare slabs gain in DFT. Band edges are those of the unstrained bulk crystals in HSE06, plus any spin–orbit shift from r²SCAN in VASP, lined up by the atoms' potentials in each slab's middle, and followed to the interface along any field there.", "check_against_measurements": {"summary": "The barriers were compared with published measurements on 249 pairs, whatever face was measured and with a pair's two barriers related by its measured gap, and were 0.45 eV off for electrons and 0.53 for holes (root mean square), with the largest misses on wide gaps. Their differences between two substrates under one metal beat predicting none, though for electrons only narrowly without the gaps of over 5 eV, but those between two metals on one substrate didn't: they were 0.44 eV off against 0.38, though 70% of those measured at 0.2 eV or more had the right sign. The works were compared with those of 62 pairs, mostly from liquid drops on ceramics or glass and then raised by 28% (the median by which the solid metals' calculated surface energies exceed their liquids' measured surface tensions), and were 0.76 J/m² too high on average, most of all on nitrides, SiC and diamond, and their differences were worse than predicting none (1.04 against 0.54 J/m²). The dipole is unchecked. Where two metals' barriers were calculated to differ by 0.65 eV or more, the measured difference was typically a third of that, so a ranking of metals is the calculation's, and may not hold in real contacts. The 25 electron barriers that were calculated at 0.6 eV or less, with 1.5 eV or more for holes, were 0.5 eV too low on average. About a fifth of the library was added after this comparison: most of its magnets, ordered alloys and semimetals, every crystal of over 24 atoms, and those with Pr, Nd or a noble gas. Eleven electron barriers with those metals, seven of them Cr's, were then 0.77 eV off, or 0.43 without Cr on BN, which was 2.2 eV too low. Three more were stopped unfinished.", "properties": {"electron barrier": {"bar": "missed, with an error in a change of substrate of 0.63 eV, against a bar of 0.40 and 1.31 for predicting no change", "least_change_taken_as_resolved": "0.65 eV"}, "hole barrier": {"bar": "missed, with an error in a change of substrate of 0.80 eV, against a bar of 0.40 and 1.71 for predicting no change", "least_change_taken_as_resolved": "0.8 eV"}}, "failed": {"a barrier's change between two metals on one substrate": "an error of 0.44 eV, against a bar of 0.40 and 0.38 for predicting no change", "work of separation": "an error in a change of 1.04 J/m², against a bar of 0.45 and 0.54 for predicting no change"}}, "warnings": ["Nothing tests how far the two crystals would react in time, or whether this interface could be grown. Other faces, endings or oxygen contents can give very different values."], "caution": "Some of these results are doubtful; see the notes after them.", "substrate": {"formula": "AlP", "space_group": "F-43m", "lattice_lengths_A": [5.464, 5.464, 5.464], "face": "(110)", "cells_in_the_ending": 1, "outer_planes_before_relaxing": "AlP, AlP at 1.9 Å", "on_the_relaxed_bare_face": "each element's outermost atom lies at a depth of 0.0 Å for P and 0.6 Å for Al", "hse06_gap_eV": 2.27, "r2scan_rvv10_gap_without_spin_orbit_coupling_eV": 1.86, "spin_orbit_coupling_included": false, "bare_ionisation_energy_eV": 6.28, "bare_electron_affinity_eV": 4.02}, "film": {"formula": "NbN", "space_group": "P-6m2", "lattice_lengths_A": [2.948, 2.948, 2.873], "face": "(10-10)", "cells_in_the_ending": 1, "outer_planes_before_relaxing": "N, Nb at 0.9 Å, N at 2.6 Å", "on_the_relaxed_bare_face": "each element's outermost atom lies at a depth of 0.0 Å for N and 0.6 Å for Nb", "note": "The lattice lengths are the unstrained crystal's, and the bare levels the strained film's.", "bare_work_function_eV": 5.43}, "fit": "8 cells of NbN(10-10) on 3 of AlP(110), with [0001] along [001], in 63.3 Å² and 140 atoms; the film is strained by −1.7% and −4.9% in the plane and +1.8% along its normal", "values": {"electron_barrier_eV": 0.28, "hole_barrier_eV": 1.98, "work_of_separation_J_per_m2": 0.69, "shortest_distance_across_A": 1.79, "interface_dipole_eV": 1.13}, "standard_errors": {}, "definitions": {"electron_barrier_eV": "The substrate's conduction edge less the Fermi level.", "hole_barrier_eV": "The Fermi level less the substrate's valence edge.", "work_of_separation_J_per_m2": "The energy to part the interface into two relaxed slabs, with the film still strained.", "shortest_distance_across_A": "The shortest distance between an atom of the substrate and one of the film.", "interface_dipole_eV": "How far joining raises the film's levels against the substrate's, from where a common vacuum level puts them."}, "search": ["the learned potential PET-MAD, with D3's dispersion, relaxed 32 placings, and has a work of separation of 0.96 J/m² for this one", "AlP ends, before relaxing and in one cell of its face, in AlP, AlP at 1.9 Å", "NbN ends, before relaxing and in one cell of its face, in N, Nb at 0.9 Å, N at 2.6 Å"], "other_endings": [], "bonding": "shortest distance across 1.79 Å (N–P, the film's atom first); contacts within 1.17 times their covalent radii and 0.7 Å of both atoms' shortest: N–P 3.2 per nm² at 1.79 Å, N–Al 6.3 per nm² at 1.91–2.12 Å, Nb–Al 1.6 per nm² at 2.69 Å, Nb–P 1.6 per nm² at 2.84 Å", "structure": {"cell_A": [[0.0, 5.464, 0.0], [-11.59, 0.0, 0.0], [0.0, 0.0, 44.8]], "symbols": "Al P Al P Al P Al P Al P Al P Al P Al P Al P Al P Al P Al P Al P Al P Al P Al P Al P Al P Al P Al P Al P Al P Al P Al P Al P Al P Al P Al P Al P Al P Nb N Nb N Nb N Nb N Nb N Nb N Nb N Nb N Nb N Nb N Nb N Nb N Nb N Nb N Nb N Nb N Nb N Nb N Nb N Nb N Nb N Nb N Nb N Nb N Nb N Nb N Nb N Nb N Nb N Nb N Nb N Nb N Nb N Nb N Nb N Nb N Nb N Nb N Nb N Nb N", "substrate_atoms": 60, "positions_from_the_learned_potential_A": [[-5.8, 2.33, 7.79], [-7.73, 1.22, 7.18], [-7.73, 0.0, 9.21], [-5.8, 4.1, 9.3], [-5.79, 2.72, 11.24], [-7.73, 1.34, 11.2], [-7.73, 0.0, 13.15], [-5.8, 4.1, 13.15], [-5.8, 2.73, 15.08], [-7.73, 1.37, 15.08], [-7.73, 0.0, 17.01], [-5.8, 4.1, 17.01], [-5.8, 2.73, 18.94], [-7.73, 1.37, 18.94], [-7.73, 5.46, 20.85], [-5.79, 4.12, 20.88], [-5.8, 2.73, 22.77], [-7.67, 1.38, 22.76], [-7.81, 5.46, 24.63], [-5.67, 4.12, 24.69], [-1.94, 2.33, 7.79], [-3.87, 1.22, 7.18], [-3.86, 0.0, 9.21], [-1.93, 4.1, 9.3], [-1.93, 2.72, 11.24], [-3.86, 1.34, 11.2], [-3.86, 0.0, 13.15], [-1.93, 4.1, 13.15], [-1.93, 2.73, 15.08], [-3.86, 1.37, 15.08], [-3.86, 0.0, 17.01], [-1.93, 4.1, 17.01], [-1.93, 2.73, 18.94], [-3.86, 1.37, 18.94], [-3.86, 0.01, 20.87], [-1.94, 4.12, 20.88], [-1.93, 2.72, 22.77], [-3.87, 1.43, 22.79], [-3.86, 0.27, 24.79], [-2.06, 4.11, 24.69], [-9.66, 2.33, 7.79], [-0.0, 1.22, 7.18], [-0.0, 0.0, 9.21], [-9.66, 4.1, 9.3], [-9.66, 2.72, 11.24], [-11.59, 1.34, 11.2], [0.0, 0.0, 13.15], [-9.66, 4.1, 13.15], [-9.66, 2.73, 15.08], [0.0, 1.37, 15.08], [0.0, 0.0, 17.01], [-9.66, 4.1, 17.01], [-9.66, 2.73, 18.94], [0.0, 1.37, 18.94], [-11.59, 5.45, 20.85], [-9.66, 4.09, 20.84], [-9.66, 2.65, 22.71], [-0.05, 1.38, 22.76], [-11.51, 5.46, 24.63], [-9.66, 4.2, 24.35], [-9.66, 2.05, 37.62], [-11.11, 3.41, 36.72], [-11.11, 2.05, 35.02], [-0.97, 3.41, 34.14], [-9.66, 2.05, 32.42], [-11.1, 3.41, 31.54], [-11.1, 2.04, 29.8], [-0.98, 3.41, 28.95], [-0.98, 2.05, 27.2], [-11.17, 3.37, 26.57], [-6.76, 2.05, 37.62], [-8.21, 3.41, 36.72], [-8.21, 2.05, 35.02], [-9.66, 3.41, 34.14], [-6.76, 2.05, 32.42], [-8.21, 3.41, 31.54], [-8.21, 2.04, 29.8], [-9.66, 3.4, 28.92], [-9.66, 2.04, 27.17], [-8.15, 3.37, 26.56], [-3.86, 2.05, 37.62], [-5.31, 3.41, 36.72], [-5.31, 2.05, 35.02], [-6.76, 3.41, 34.14], [-3.86, 2.05, 32.42], [-5.31, 3.41, 31.54], [-5.31, 2.05, 29.82], [-6.75, 3.41, 28.94], [-6.74, 2.05, 27.2], [-5.32, 3.47, 26.34], [-0.96, 2.05, 37.62], [-2.41, 3.41, 36.72], [-2.42, 2.05, 35.02], [-3.86, 3.41, 34.14], [-0.97, 2.05, 32.42], [-2.41, 3.41, 31.54], [-2.41, 2.05, 29.82], [-3.86, 3.42, 28.97], [-3.86, 2.09, 27.22], [-2.41, 3.47, 26.33], [-9.66, 4.78, 37.62], [-11.11, 0.68, 36.72], [-11.11, 4.78, 35.02], [-0.97, 0.68, 34.14], [-9.66, 4.78, 32.42], [-11.1, 0.68, 31.54], [-11.1, 4.78, 29.8], [-0.97, 0.68, 28.93], [-0.98, 4.78, 27.23], [-11.16, 0.67, 26.36], [-6.76, 4.78, 37.62], [-8.21, 0.68, 36.72], [-8.21, 4.78, 35.02], [-9.66, 0.68, 34.14], [-6.76, 4.78, 32.42], [-8.21, 0.68, 31.54], [-8.21, 4.78, 29.8], [-9.66, 0.67, 28.88], [-9.66, 4.72, 27.11], [-8.15, 0.67, 26.36], [-3.86, 4.78, 37.62], [-5.31, 0.68, 36.72], [-5.31, 4.78, 35.02], [-6.76, 0.68, 34.14], [-3.86, 4.78, 32.42], [-5.31, 0.68, 31.54], [-5.31, 4.78, 29.83], [-6.75, 0.68, 28.93], [-6.75, 4.78, 27.23], [-5.21, 0.72, 26.44], [-0.96, 4.78, 37.62], [-2.41, 0.68, 36.72], [-2.42, 4.78, 35.02], [-3.86, 0.68, 34.14], [-0.97, 4.78, 32.42], [-2.41, 0.68, 31.54], [-2.41, 4.78, 29.83], [-3.86, 0.7, 28.97], [-3.86, 4.81, 27.33], [-2.52, 0.72, 26.44]], "relaxed_positions_A": [[-5.8, 2.33, 7.79], [-7.73, 1.22, 7.18], [-7.73, 0.0, 9.21], [-5.8, 4.1, 9.3], [-5.79, 2.72, 11.24], [-7.73, 1.34, 11.2], [-7.73, 0.0, 13.15], [-5.8, 4.1, 13.15], [-5.8, 2.73, 15.08], [-7.73, 1.37, 15.08], [-7.73, 0.0, 17.01], [-5.8, 4.1, 17.01], [-5.8, 2.73, 18.94], [-7.73, 1.37, 18.94], [-7.72, 5.45, 20.86], [-5.78, 4.11, 20.88], [-5.8, 2.74, 22.8], [-7.68, 1.37, 22.77], [-7.8, 5.46, 24.64], [-5.67, 4.14, 24.72], [-1.94, 2.33, 7.79], [-3.87, 1.22, 7.18], [-3.86, 0.0, 9.21], [-1.93, 4.1, 9.3], [-1.93, 2.72, 11.24], [-3.86, 1.34, 11.2], [-3.86, 0.0, 13.15], [-1.93, 4.1, 13.15], [-1.93, 2.73, 15.08], [-3.86, 1.37, 15.08], [-3.86, 0.0, 17.01], [-1.93, 4.1, 17.01], [-1.93, 2.73, 18.94], [-3.86, 1.37, 18.94], [-3.86, 0.01, 20.89], [-1.94, 4.11, 20.88], [-1.93, 2.74, 22.8], [-3.86, 1.42, 22.81], [-3.86, 0.31, 24.86], [-2.06, 4.14, 24.72], [-9.66, 2.33, 7.79], [-0.0, 1.22, 7.18], [-0.0, 0.0, 9.21], [-9.66, 4.1, 9.3], [-9.66, 2.72, 11.24], [-11.59, 1.34, 11.2], [0.0, 0.0, 13.15], [-9.66, 4.1, 13.15], [-9.66, 2.73, 15.08], [0.0, 1.37, 15.08], [0.0, 0.0, 17.01], [-9.66, 4.1, 17.01], [-9.66, 2.73, 18.94], [0.0, 1.37, 18.94], [-11.59, 5.45, 20.86], [-9.66, 4.09, 20.83], [-9.66, 2.66, 22.71], [-0.05, 1.37, 22.77], [-11.51, 5.46, 24.64], [-9.66, 4.19, 24.37], [-9.66, 2.05, 37.65], [-11.11, 3.41, 36.75], [-11.11, 2.05, 35.06], [-0.97, 3.41, 34.18], [-9.66, 2.05, 32.45], [-11.11, 3.41, 31.57], [-11.1, 2.04, 29.83], [-0.98, 3.41, 28.98], [-0.98, 2.05, 27.24], [-11.16, 3.37, 26.65], [-6.76, 2.05, 37.65], [-8.21, 3.41, 36.75], [-8.21, 2.05, 35.06], [-9.66, 3.41, 34.18], [-6.76, 2.05, 32.45], [-8.21, 3.41, 31.57], [-8.22, 2.04, 29.83], [-9.66, 3.4, 28.95], [-9.66, 2.04, 27.2], [-8.15, 3.37, 26.65], [-3.86, 2.05, 37.65], [-5.31, 3.41, 36.75], [-5.31, 2.05, 35.06], [-6.76, 3.41, 34.18], [-3.86, 2.05, 32.45], [-5.31, 3.41, 31.57], [-5.32, 2.05, 29.86], [-6.75, 3.41, 28.98], [-6.74, 2.05, 27.24], [-5.32, 3.47, 26.34], [-0.97, 2.05, 37.65], [-2.42, 3.41, 36.75], [-2.42, 2.05, 35.06], [-3.87, 3.41, 34.18], [-0.97, 2.05, 32.45], [-2.41, 3.41, 31.57], [-2.41, 2.05, 29.86], [-3.86, 3.42, 29.0], [-3.86, 2.09, 27.27], [-2.4, 3.47, 26.34], [-9.66, 4.78, 37.65], [-11.11, 0.68, 36.75], [-11.11, 4.78, 35.06], [-0.97, 0.68, 34.18], [-9.66, 4.78, 32.45], [-11.11, 0.68, 31.57], [-11.1, 4.78, 29.83], [-0.97, 0.68, 28.96], [-0.99, 4.78, 27.27], [-11.17, 0.67, 26.39], [-6.76, 4.78, 37.65], [-8.21, 0.68, 36.75], [-8.21, 4.78, 35.06], [-9.66, 0.68, 34.18], [-6.76, 4.78, 32.45], [-8.21, 0.68, 31.57], [-8.22, 4.78, 29.83], [-9.66, 0.67, 28.9], [-9.66, 4.73, 27.16], [-8.15, 0.67, 26.39], [-3.86, 4.78, 37.65], [-5.31, 0.68, 36.75], [-5.31, 4.78, 35.06], [-6.76, 0.68, 34.18], [-3.86, 4.78, 32.45], [-5.31, 0.68, 31.57], [-5.32, 4.78, 29.87], [-6.76, 0.68, 28.96], [-6.74, 4.78, 27.27], [-5.2, 0.73, 26.45], [-0.97, 4.78, 37.65], [-2.42, 0.68, 36.75], [-2.42, 4.78, 35.06], [-3.87, 0.68, 34.18], [-0.97, 4.78, 32.45], [-2.41, 0.68, 31.57], [-2.41, 4.78, 29.87], [-3.86, 0.7, 29.02], [-3.86, 4.81, 27.37], [-2.53, 0.73, 26.45]], "largest_force_eV_per_A": 0.018}, "notes_on_the_results": {"known_limit": "Against measurements of liquid metals on crystals with a gap, this method's works of separation did worse than predicting no change. They are those of ideal, clean faces, and can be many times the measured ones, above all on diamond, SiC and nitrides. Our DFT code often warns that a k-mesh, which is shifted off Γ, lacks the crystal's symmetry. For 107 bulk crystals with that warning, the HSE06 gaps were within 0.1 eV of VASP's. Its effect on the slabs is untested. "}, "run_times": ["structure search with the learned potential PET-MAD and D3 (140 atoms): 220 s on 16 vCPUs (AMD EPYC).", "r²SCAN+rVV10 potentials and edges of a bulk crystal in our DFT code (2 atoms): 12 s on 16 vCPUs (AMD EPYC).", "HSE06 band edges of a bulk crystal in our DFT code (2 atoms): 4 s on 16 vCPUs (AMD EPYC).", "r²SCAN+rVV10 relaxation of a slab in our DFT code, 3 runs (60 to 140 atoms): 37 to 469 s each on 16 vCPUs (AMD EPYC).", "r²SCAN+rVV10 single point of a slab in our DFT code, 3 runs (60 to 140 atoms): 32 to 246 s each on 16 vCPUs (AMD EPYC)."]}